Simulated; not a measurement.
{"reaction": "WCl5 + (CH3)2NNH2 → W(CH3N(CH3)NH)Cl4 + HCl", "what": "Protolysis in the gas: the CH3N(CH3)NH of (CH3)2NNH2 takes the place of Cl on W, and that leaves with its H.", "about": "One reaction of two uncharged molecules in the gas. The first is a precursor for atomic layer or chemical vapour deposition, a fragment of one or the product of its earlier exchanges, and the other a co-reactant, etchant, by-product or radical that it may meet. Such reactions run where doses overlap, and are only analogues of those on a surface. The reaction was listed by rule, so the same pair may react faster in another way, and its molecules may never have been made. Each is taken as a monomer, though some, such as BH3 and many of Al's, dimerise. Formulas show which atoms are joined, and no multiple bonds.", "method": {"program": "PySCF 2.15.1, in Gaussian basis sets with density fitting. Elements beyond Kr have scalar-relativistic core potentials, and lighter ones no relativity.", "search": "The learned potential OrbMol-v2 searched each molecule's shapes, conformers and spins. It sought the path from random guesses with the bonds half made, and by drawing the free molecules together, and followed each saddle down on both sides. Isomers of one complex are taken to interconvert freely.", "structures": "The lowest few forms of each molecule and the lowest path's saddles were relaxed in ωB97X-D3(BJ), in def2-TZVP with def2-SVP on C and H. So were that path's intermediates, and the reactants' complex and the deepest one where the potential binds them by over 34 kJ/mol, in one whole spin. That functional also gave the harmonic vibrations (by finite differences), the dipoles, the Mayer bond orders and the Hirshfeld charges, whose free atoms are spherical, spin-restricted Hartree–Fock ones.", "energies": "Single points on those structures in def2-TZVPD, with no counterpoise correction. ωB97M-V is the main method, and each molecule has the spin that is lowest in it. Open shells are unrestricted, and so is a singlet saddle, pair's complex or molecule with a partly filled d shell, where ωB97X-D3(BJ) finds that lower. Those states were tested for stability only in that functional, from which the others start. The d⁰ molecules of Cr, Ru and Os were tested too, unless a doubt says otherwise, but are taken as open shells only where all four functionals prefer that by 8 kJ/mol or more, since exact exchange favours it. Other singlet molecules are restricted and untested. r²SCAN has no exact exchange, and usually puts barriers too low. Spin–orbit coupling is left out, but for the levels of free O, OH and halogen atoms, which are from separate first-order PBE0 runs in our DFT code.", "thermal_terms": "Ideal gases at 1 bar, of rigid rotors with unscaled harmonic vibrations, each in one conformer. The entropy of modes under about 100 cm⁻¹ is damped by Grimme's formula. All the methods share these terms.", "rates": "Transition-state theory from the free reactants over each saddle, with Eckart's tunnelling. That is in series with their meeting, as hard spheres 5 Å across, and with the products' parting, by detailed balance with such a meeting (or for a single product, with its falling apart at kT/h). They're forward rates, in the limit of high pressure, with any complex in a steady state. An error of 10 kJ/mol changes one eightfold at 300 °C. The shared entropies' error can be tenfold too, and isn't in the spread."}, "known_errors": ["Against measurements on small molecules, ωB97M-V missed three of our five marks. Its reaction enthalpies are off by 7 kJ/mol on average (8%) in 27 cases with no transition metal, which passed, and by 20 (24%) in 14 with one, which missed. Its 16 rates of abstraction are off threefold on average, which passed. Its 12 other rates are off twentyfold, and their changes between like cases by 106%, which missed. The worst are its only two of transition metals: Ti(NMe2)4 with NH3 is ten million times too slow, for no known reason, and Fe(CO)4 with H2, which changes spin, 20,000 times too fast. Its 20 activation energies are off by 7 kJ/mol (42%), which missed. In that order CCSD(T), which lacks that Ti case, is off by 6%, 16%, elevenfold, eightfold and 21%. Four more cases have no calculated rate. Nearly all the rates are of silanes and germanes, and none is of Mo, W, Ru, Rh or Ir, nor of an exchange between centres, a silylation, an addition to an oxo or a transfer of O.", "In 47 random cases with a rate, most of them small, a separate search from other random starts gave one over ten times higher in 1 (2%), by 300,000 times, and over ten times lower in 2.", "DFT refines only the potential's lowest saddle for a stage, unless that fails. "], "molecules": {"WCl5": {"spin": "doublet", "reacting_bonds": ["W–Cl 2.30 Å, order 1.10"], "charges_e": ["W +0.51"], "dipole_D": 0.77, "symmetry_number": 6}, "(CH3)2NNH2": {"spin": "singlet", "reacting_bonds": ["H–N 1.01 Å, order 0.99"], "dipole_D": 1.7, "symmetry_number": 1}, "W(CH3N(CH3)NH)Cl4": {"spin": "doublet", "reacting_bonds": ["W–N 1.88 Å, order 1.21; summed over that group's 2 donor atoms, 1.70"], "charges_e": ["W +0.51"], "dipole_D": 8.11, "symmetry_number": 1}, "HCl": {"spin": "singlet", "reacting_bonds": ["H–Cl 1.28 Å, order 0.99"], "dipole_D": 1.26, "symmetry_number": 1}}, "reaction_enthalpy_at_298_K_kJ_mol": {"ωB97M-V": -67.1, "PW6B95-D3(BJ)": -57.9, "PBE0-D3(BJ)": -58.2, "r²SCAN-D4": -49.0, "range": "18.1 kJ/mol, 31% of their mean size", "signs": "agree"}, "of_which_zero_point_kJ_mol": -11.6, "reaction_entropy_at_298_K_J_mol_K": -28.2, "ωB97M-V_reaction_free_energy_at_1_bar_kJ_mol": {"100 °C": -56.4, "200 °C": -53.7, "300 °C": -51.1, "400 °C": -48.8}, "paths": [{"whole_spin": "doublet", "tries": 128, "path": "The lowest found. A lower one may exist.", "stages": [{"saddle_between": "the reactants' complex and the products' complex, by descents on the potential, whose saddle is like this one", "imaginary_mode_cm-1": "890i", "enthalpy_over_the_free_reactants_at_298_K_kJ_mol": {"ωB97M-V": -38.5, "PW6B95-D3(BJ)": -34.3, "PBE0-D3(BJ)": -40.8, "r²SCAN-D4": -43.0, "range": "8.7 kJ/mol, 22% of their mean size", "signs": "agree"}, "of_which_zero_point_kJ_mol": -6.0, "entropy_at_298_K_J_mol_K": -193.0, "parting": ["W–Cl 2.68 Å, order 0.48", "H–N 1.38 Å, order 0.26"], "forming": ["W–N 2.10 Å, order 0.78; summed over that group's 2 donor atoms, 1.28", "H–Cl 1.47 Å, order 0.63"], "charge_on_the_first_reactants_atoms_e": -0.34, "spin_on_them": 0.97, "structure_Å": "W 0.00 0.00 0.00; Cl 1.38 0.92 -1.61; Cl 1.56 -0.04 1.65; Cl -1.70 -1.03 1.23; Cl -1.64 -0.09 -2.11; Cl 0.64 -2.11 -0.68; C 0.27 3.28 0.08; H 0.30 3.18 -1.00; H 1.30 3.38 0.46; H -0.32 4.17 0.37; N -0.33 2.08 0.68; C -0.60 2.26 2.12; H -1.27 3.12 2.27; H -1.04 1.35 2.53; H 0.36 2.45 2.62; N -1.41 1.55 -0.04; H -2.21 1.37 0.56; H -1.65 1.16 -1.34"}], "lowest_complexes_found": [{"what": "the reactants' complex", "enthalpy_over_the_free_reactants_at_298_K_kJ_mol": {"ωB97M-V": -115.4, "PW6B95-D3(BJ)": -114.9, "PBE0-D3(BJ)": -114.5, "r²SCAN-D4": -112.7, "range": "2.7 kJ/mol, 2% of their mean size", "signs": "agree"}, "entropy_at_298_K_J_mol_K": -186.1, "parting": ["W–Cl 2.28 Å, order 1.12", "H–N 1.02 Å, order 0.94"], "forming": ["W–N 2.29 Å, order 0.48; summed over that group's 2 donor atoms, 0.51", "H–Cl 2.70 Å, order 0.00"], "charge_on_the_first_reactants_atoms_e": -0.25, "spin_on_them": 0.98}]}], "rates": {"°C": [100, 200, 300, 400], "log10_rate_constant_cm3_per_molecule_and_s": {"ωB97M-V": [-11.1, -12.0, -12.6, -12.9], "PW6B95-D3(BJ)": [-11.7, -12.5, -12.9, -13.2], "PBE0-D3(BJ)": [-10.8, -11.8, -12.4, -12.7], "r²SCAN-D4": [-10.5, -11.5, -12.2, -12.6], "range": [1.2, 1.0, 0.7, 0.6]}, "ωB97M-V_log10_chance_per_collision": [-1.6, -2.6, -3.2, -3.5], "ωB97M-V_limited_at_300_°C_by": "a saddle", "ωB97M-V_tunnelling_factor_at_the_highest_saddle": [1.0, 1.0, 1.0, 1.0]}, "doubts": ["An open 5d shell has strong spin–orbit coupling, which is left out, and can move these energies by tens of kJ/mol.", "Some of these results are doubtful; see the notes after them."], "notes_on_the_results": {"doubts": ["Its highest saddle lies below the free reactants in electronic energy, where transition-state theory overstates the rate. No barrier was sought on the way into the complex before it."]}, "run_times": ["search over shapes, conformers and spins, with the learned potential OrbMol-v2, 4 runs (2 to 16 atoms): 10 to 59 s each on 4 vCPUs (AMD EPYC, Intel Xeon).", "ωB97X-D3(BJ) relaxations and vibrations, and single points in four functionals, in PySCF, 2 runs (6 to 16 atoms): 1,793 to 3,384 s each on 16 vCPUs (AMD EPYC).", "ωB97X-D3(BJ) relaxations and vibrations, and single points in four functionals, in PySCF, 2 runs (2 to 12 atoms): 8 to 291 s each on 4 vCPUs (AMD EPYC).", "search for a reaction's path, with the learned potential OrbMol-v2, 2 runs (18 atoms): 482 to 624 s each on 16 vCPUs (AMD EPYC).", "ωB97X-D3(BJ) saddle search and vibrations, and single points in four functionals, in PySCF (18 atoms): 3,472 s on 16 vCPUs (AMD EPYC).", "ωB97X-D3(BJ) relaxation of a complex, its vibrations, and single points in four functionals, in PySCF (18 atoms): 3,553 s on 16 vCPUs (AMD EPYC)."]}